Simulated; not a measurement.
{"material": "Pm-3m TiRe(110) on P2₁/c SrBiO₃(10-1)", "family": "metals on semiconductors and insulators", "design": {"substrate": "SrBiO3", "film": "TiRe", "fit": 1}, "method": "One abrupt interface between two stoichiometric slabs in vacuum, at 0 K, with the film strained to the substrate. Indices are on the axes of each space group's standard setting. Each crystal was relaxed beforehand in r²SCAN+rVV10 in VASP. The learned potential PET-MAD ranked its faces and endings, and with D3 chose the arrangement, and but for magnetic metals and some other magnets set the film's thinning and inner displacements and each slab's far face, which DFT holds as they are. r²SCAN+rVV10 in our DFT code (PAW, 480 eV, dipole correction) relaxed up to 6 Å on each side of the interface, and the same atoms of each slab alone, for up to three pairs of endings. The values are those of the pair with the highest work of separation less the cost of its two cuts, which is the potential's less what the bare slabs gain in DFT. Band edges are those of the unstrained bulk crystals in HSE06, plus any spin–orbit shift from r²SCAN in VASP, lined up by the atoms' potentials in each slab's middle, and followed to the interface along any field there.", "check_against_measurements": {"summary": "The barriers were compared with published measurements on 249 pairs, whatever face was measured and with a pair's two barriers related by its measured gap, and were 0.45 eV off for electrons and 0.53 for holes (root mean square), with the largest misses on wide gaps. Their differences between two substrates under one metal beat predicting none, though for electrons only narrowly without the gaps of over 5 eV, but those between two metals on one substrate didn't: they were 0.44 eV off against 0.38, though 70% of those measured at 0.2 eV or more had the right sign. The works were compared with those of 62 pairs, mostly from liquid drops on ceramics or glass and then raised by 28% (the median by which the solid metals' calculated surface energies exceed their liquids' measured surface tensions), and were 0.76 J/m² too high on average, most of all on nitrides, SiC and diamond, and their differences were worse than predicting none (1.04 against 0.54 J/m²). The dipole is unchecked. Where two metals' barriers were calculated to differ by 0.65 eV or more, the measured difference was typically a third of that, so a ranking of metals is the calculation's, and may not hold in real contacts. The 25 electron barriers that were calculated at 0.6 eV or less, with 1.5 eV or more for holes, were 0.5 eV too low on average. About a fifth of the library was added after this comparison: most of its magnets, ordered alloys and semimetals, every crystal of over 24 atoms, and those with Pr, Nd or a noble gas. Eleven electron barriers with those metals, seven of them Cr's, were then 0.77 eV off, or 0.43 without Cr on BN, which was 2.2 eV too low. Three more were stopped unfinished.", "properties": {"electron barrier": {"bar": "missed, with an error in a change of substrate of 0.63 eV, against a bar of 0.40 and 1.31 for predicting no change", "least_change_taken_as_resolved": "0.65 eV"}, "hole barrier": {"bar": "missed, with an error in a change of substrate of 0.80 eV, against a bar of 0.40 and 1.71 for predicting no change", "least_change_taken_as_resolved": "0.8 eV"}}, "failed": {"a barrier's change between two metals on one substrate": "an error of 0.44 eV, against a bar of 0.40 and 0.38 for predicting no change", "work of separation": "an error in a change of 1.04 J/m², against a bar of 0.45 and 0.54 for predicting no change"}}, "known_limit": "Against measurements of liquid metals on crystals with a gap, this method's works of separation did worse than predicting no change. They are those of ideal, clean faces, and can be many times the measured ones, above all on diamond, SiC and nitrides.", "warnings": ["Spin–orbit coupling may close or invert SrBiO₃'s gap, which these edges don't allow for, so they may be out by a few tenths of an eV.", "Nothing tests how far the two crystals would react in time, or whether this interface could be grown. Other faces, endings or oxygen contents can give very different values."], "caution": "Some of these results are doubtful; see the notes after them.", "substrate": {"formula": "SrBiO3", "space_group": "P2_1/c", "lattice_lengths_A": [5.937, 6.121, 10.35], "face": "(10-1)", "cells_in_the_ending": 1, "outer_planes_before_relaxing": "O₂, O at 0.6 Å, Sr₂Bi₂ at 1.3 Å, O at 1.9 Å", "on_the_relaxed_bare_face": "each element's outermost atom lies at a depth of 0.0 Å for O, 0.6 Å for Sr and 0.7 Å for Bi", "hse06_gap_eV": 1.09, "r2scan_rvv10_gap_without_spin_orbit_coupling_eV": 0.68, "spin_orbit_coupling_included": true, "bare_ionisation_energy_eV": 4.86, "bare_electron_affinity_eV": 3.77}, "film": {"formula": "TiRe", "space_group": "Pm-3m", "lattice_lengths_A": [3.097, 3.097, 3.097], "face": "(110)", "cells_in_the_ending": 1, "outer_planes_before_relaxing": "TiRe, TiRe at 2.2 Å", "on_the_relaxed_bare_face": "each element's outermost atom lies at a depth of 0.0 Å for Re and 0.0 Å for Ti", "note": "The lattice lengths are the unstrained crystal's, and the bare levels the strained film's.", "bare_work_function_eV": 4.88}, "fit": "4 cells of TiRe(110) on 1 of SrBiO₃(10-1), with [001] along [010], in 51.9 Å² and 128 atoms; the film is strained by −1.2% and −3.2% in the plane and +2.5% along its normal", "values": {"electron_barrier_eV": -0.21, "hole_barrier_eV": 1.3, "work_of_separation_J_per_m2": 3.97, "shortest_distance_across_A": 1.98, "interface_dipole_eV": 1.32}, "standard_errors": {"electron_barrier_eV": 0.21, "hole_barrier_eV": 0.21, "interface_dipole_eV": 0.21}, "definitions": {"electron_barrier_eV": "The substrate's conduction edge less the Fermi level.", "hole_barrier_eV": "The Fermi level less the substrate's valence edge.", "work_of_separation_J_per_m2": "The energy to part the interface into two relaxed slabs, with the film still strained.", "shortest_distance_across_A": "The shortest distance between an atom of the substrate and one of the film.", "interface_dipole_eV": "How far joining raises the film's levels against the substrate's, from where a common vacuum level puts them.", "standard_errors": "Rough allowances for tied endings, a field in a slab, charge in r²SCAN's bands or a semimetal's gap on the k-mesh. They aren't statistical, and leave out the method's own error."}, "search": ["the learned potential PET-MAD, with D3's dispersion, relaxed 32 placings of 2 pairs of endings, and has a work of separation of 4.34 J/m² for this one", "SrBiO₃ ends, before relaxing and in one cell of its face, in O₂, O at 0.6 Å, Sr₂Bi₂ at 1.3 Å, O at 1.9 Å", "TiRe ends, before relaxing and in one cell of its face, in TiRe, TiRe at 2.2 Å"], "other_endings": ["in the same DFT with SrBiO₃ ending in O, O at 0.6 Å, O at 1.2 Å, Sr₂Bi₂ at 1.9 Å (the cut goes through a plane of O₂, and leaves it partly filled, with O), which ranks 0.28 J/m² behind: electron barrier −0.02 eV, hole barrier 1.11 eV, dipole +0.82 eV and work of separation 3.70 J/m², with a bare ionisation energy of 5.18 eV for SrBiO₃ and Ti–O nearest across (its joined cell's furthest atom, of O, moved 1.45 Å; less sure, for charge in r²SCAN's own bands, a negative barrier, a rearranged joined cell and the start of a reaction or of mixing)"], "bonding": "shortest distance across 1.98 Å (Ti–O, the film's atom first); contacts within 1.17 times their covalent radii and 0.7 Å of both atoms' shortest: Ti–O 11.6 per nm² at 1.98–2.02 Å, Re–O 5.8 per nm² at 2.12–2.29 Å, Re–Bi 3.9 per nm² at 2.92–3.09 Å", "structure": {"cell_A": [[6.121, 0.0, 0.0], [0.0, 8.479, 0.0], [0.0, 0.0, 50.4]], "symbols": "O O O Sr Bi Bi Sr O O O O O O Sr Bi Bi Sr O O O O O O Sr Bi Bi Sr O O O O O O Sr Bi Bi Sr O O O O O O Sr Bi Bi Sr O O O O O O Sr Bi Bi Sr O O O O O O Sr Bi Bi Sr O O O O O O Sr Bi Bi Sr O O O Ti Re Ti Re Ti Re Ti Re Ti Re Ti Re Ti Re Ti Re Ti Re Ti Re Ti Re Ti Re Ti Re Ti Re Ti Re Ti Re Ti Re Ti Re Ti Re Ti Re Ti Re Ti Re Ti Re Ti Re", "substrate_atoms": 80, "positions_from_the_learned_potential_A": [[0.7, 8.38, 7.19], [0.89, 4.29, 7.35], [3.13, 2.19, 7.52], [5.74, 6.35, 8.04], [2.75, 4.16, 8.18], [2.61, 0.01, 7.9], [5.75, 2.08, 7.74], [3.15, 6.23, 8.26], [4.71, 3.96, 9.11], [4.91, 0.44, 9.39], [2.04, 3.9, 10.09], [1.91, 0.31, 9.92], [0.26, 6.44, 10.4], [3.41, 2.02, 10.95], [0.01, 8.47, 10.98], [6.11, 4.21, 11.0], [2.78, 6.35, 11.03], [5.94, 2.01, 11.62], [4.36, 7.99, 12.1], [4.23, 4.68, 12.25], [1.17, 8.04, 12.71], [1.3, 4.73, 12.86], [2.8, 2.22, 13.35], [5.81, 6.37, 13.89], [3.06, 4.24, 13.96], [3.06, 8.48, 13.96], [0.31, 2.11, 14.04], [3.32, 6.26, 14.58], [4.82, 3.75, 15.07], [4.95, 0.44, 15.21], [1.89, 3.8, 15.68], [1.76, 0.49, 15.83], [0.26, 6.46, 16.32], [3.37, 2.13, 16.86], [0.0, 8.48, 16.93], [0.0, 4.24, 16.93], [2.75, 6.35, 17.01], [5.87, 2.02, 17.55], [4.36, 7.99, 18.04], [4.23, 4.68, 18.18], [1.17, 8.04, 18.65], [1.3, 4.73, 18.79], [2.8, 2.22, 19.28], [5.81, 6.37, 19.82], [3.06, 4.24, 19.9], [3.06, 8.48, 19.9], [0.31, 2.11, 19.98], [3.32, 6.26, 20.52], [4.82, 3.75, 21.01], [4.95, 0.44, 21.15], [1.89, 3.8, 21.62], [1.76, 0.49, 21.76], [0.26, 6.46, 22.25], [3.37, 2.13, 22.79], [0.0, 8.48, 22.87], [0.0, 4.24, 22.87], [2.75, 6.35, 22.95], [5.87, 2.02, 23.49], [4.36, 7.99, 23.98], [4.23, 4.68, 24.12], [1.17, 8.04, 24.59], [1.21, 4.7, 24.89], [2.63, 2.14, 25.13], [5.82, 6.38, 25.77], [3.04, 4.27, 25.84], [3.06, 0.06, 25.7], [0.26, 2.09, 25.92], [3.38, 6.38, 26.31], [5.42, 3.54, 27.71], [4.82, 0.44, 27.5], [2.2, 4.38, 28.46], [1.75, 0.55, 27.87], [0.2, 6.51, 28.3], [3.41, 2.3, 28.51], [0.1, 0.04, 29.06], [0.3, 4.55, 29.21], [3.0, 6.74, 28.58], [0.56, 2.27, 30.8], [3.63, 1.65, 30.78], [3.61, 6.03, 30.84], [2.08, 4.16, 43.21], [3.61, 6.28, 43.12], [2.08, 6.28, 40.95], [3.61, 4.16, 41.01], [2.08, 4.16, 38.76], [3.61, 6.28, 38.75], [2.08, 6.28, 36.52], [3.61, 4.16, 36.52], [2.08, 4.15, 34.28], [3.61, 6.28, 34.27], [2.06, 6.28, 32.07], [3.6, 4.17, 32.17], [2.08, 8.4, 43.21], [3.61, 2.04, 43.12], [2.08, 2.04, 40.95], [3.61, 8.4, 41.01], [2.08, 8.4, 38.76], [3.61, 2.04, 38.75], [2.08, 2.04, 36.52], [3.61, 8.4, 36.51], [2.08, 8.4, 34.28], [3.61, 2.04, 34.28], [2.11, 2.04, 32.01], [3.6, 8.39, 32.15], [5.14, 4.16, 43.21], [0.55, 6.28, 43.12], [5.14, 6.28, 40.95], [0.55, 4.16, 41.01], [5.14, 4.16, 38.76], [0.55, 6.28, 38.75], [5.14, 6.28, 36.52], [0.55, 4.16, 36.52], [5.15, 4.16, 34.28], [0.55, 6.28, 34.29], [5.14, 6.29, 32.06], [0.53, 4.16, 32.08], [5.14, 8.4, 43.21], [0.55, 2.04, 43.12], [5.14, 2.04, 40.95], [0.55, 8.4, 41.01], [5.14, 8.4, 38.76], [0.55, 2.04, 38.75], [5.14, 2.04, 36.52], [0.55, 8.4, 36.52], [5.15, 8.4, 34.28], [0.55, 2.04, 34.29], [5.12, 2.04, 32.02], [0.55, 8.38, 32.06]], "relaxed_positions_A": [[0.7, 8.38, 7.19], [0.89, 4.29, 7.35], [3.13, 2.19, 7.52], [5.74, 6.35, 8.04], [2.75, 4.16, 8.18], [2.61, 0.01, 7.9], [5.75, 2.08, 7.74], [3.15, 6.23, 8.26], [4.71, 3.96, 9.11], [4.91, 0.44, 9.39], [2.04, 3.9, 10.09], [1.91, 0.31, 9.92], [0.26, 6.44, 10.4], [3.41, 2.02, 10.95], [0.01, 8.47, 10.98], [6.11, 4.21, 11.0], [2.78, 6.35, 11.03], [5.94, 2.01, 11.62], [4.36, 7.99, 12.1], [4.23, 4.68, 12.25], [1.17, 8.04, 12.71], [1.3, 4.73, 12.86], [2.8, 2.22, 13.35], [5.81, 6.37, 13.89], [3.06, 4.24, 13.96], [3.06, 8.48, 13.96], [0.31, 2.11, 14.04], [3.32, 6.26, 14.58], [4.82, 3.75, 15.07], [4.95, 0.44, 15.21], [1.89, 3.8, 15.68], [1.76, 0.49, 15.83], [0.26, 6.46, 16.32], [3.37, 2.13, 16.86], [0.0, 8.48, 16.93], [0.0, 4.24, 16.93], [2.75, 6.35, 17.01], [5.87, 2.02, 17.55], [4.36, 7.99, 18.04], [4.23, 4.68, 18.18], [1.17, 8.04, 18.65], [1.3, 4.73, 18.79], [2.8, 2.22, 19.28], [5.81, 6.37, 19.82], [3.06, 4.24, 19.9], [3.06, 8.48, 19.9], [0.31, 2.11, 19.98], [3.32, 6.26, 20.52], [4.82, 3.75, 21.01], [4.95, 0.44, 21.15], [1.89, 3.8, 21.62], [1.76, 0.49, 21.76], [0.26, 6.46, 22.25], [3.37, 2.13, 22.79], [0.0, 8.48, 22.87], [0.0, 4.24, 22.87], [2.75, 6.35, 22.95], [5.87, 2.02, 23.49], [4.36, 7.99, 23.98], [4.23, 4.68, 24.12], [1.17, 8.04, 24.59], [1.22, 4.71, 24.85], [2.66, 2.12, 25.12], [5.83, 6.39, 25.78], [3.04, 4.27, 25.83], [3.07, 0.05, 25.73], [0.26, 2.09, 25.9], [3.41, 6.36, 26.35], [5.42, 3.63, 27.64], [4.88, 0.48, 27.35], [2.17, 4.35, 28.44], [1.81, 0.53, 27.89], [0.24, 6.54, 28.27], [3.45, 2.3, 28.52], [0.1, 0.07, 29.03], [0.28, 4.57, 29.21], [2.98, 6.69, 28.61], [0.54, 2.25, 30.82], [3.63, 1.53, 30.78], [3.62, 5.99, 30.88], [2.08, 4.15, 43.24], [3.61, 6.27, 43.14], [2.08, 6.27, 40.98], [3.61, 4.15, 41.04], [2.07, 4.16, 38.79], [3.61, 6.28, 38.78], [2.08, 6.28, 36.55], [3.61, 4.15, 36.54], [2.07, 4.15, 34.3], [3.61, 6.28, 34.29], [2.04, 6.3, 32.09], [3.6, 4.22, 32.18], [2.08, 8.39, 43.24], [3.61, 2.03, 43.14], [2.08, 2.04, 40.98], [3.61, 8.39, 41.04], [2.07, 8.4, 38.79], [3.61, 2.04, 38.78], [2.08, 2.04, 36.55], [3.61, 8.39, 36.54], [2.07, 8.4, 34.3], [3.61, 2.04, 34.29], [2.11, 2.05, 32.0], [3.6, 8.4, 32.16], [5.14, 4.15, 43.24], [0.55, 6.27, 43.14], [5.14, 6.27, 40.98], [0.55, 4.15, 41.04], [5.13, 4.16, 38.79], [0.54, 6.28, 38.78], [5.14, 6.27, 36.55], [0.55, 4.16, 36.54], [5.14, 4.15, 34.3], [0.54, 6.28, 34.31], [5.17, 6.32, 32.08], [0.53, 4.15, 32.09], [5.14, 8.39, 43.24], [0.55, 2.03, 43.14], [5.14, 2.04, 40.98], [0.55, 8.39, 41.04], [5.13, 8.4, 38.79], [0.54, 2.04, 38.78], [5.14, 2.04, 36.55], [0.55, 8.4, 36.54], [5.14, 8.4, 34.31], [0.55, 2.04, 34.3], [5.1, 2.05, 32.03], [0.55, 8.37, 32.08]], "largest_force_eV_per_A": 0.038}, "notes_on_the_results": {"warnings": ["The Fermi level has reached r²SCAN's own conduction band, whose carriers hold it back, so the barriers are less sure. The edges are read just behind the relaxed atoms.", "A negative barrier's size isn't reliable, since the edges were corrected after the charge had settled, and the k-mesh misses the band's extremum. It means that there is little or no barrier, and that the other is about the gap.", "The joined cell has rearranged, moving an atom of O in SrBiO₃ by 2.3 Å, and another search could end elsewhere.", "The crystals have begun to react or mix, and the values include that. These atoms have lost at least half of their shortest bonds to their own crystal, and are bonded to the other: 3 O of SrBiO₃ (from Bi to Ti)."]}, "run_times": ["structure search with the learned potential PET-MAD and D3 (128 atoms): 358 s on 16 vCPUs (AMD EPYC).", "r²SCAN+rVV10 potentials and edges of a bulk crystal in our DFT code (20 atoms): 9 s on 16 vCPUs (AMD EPYC).", "HSE06 band edges of a bulk crystal in our DFT code (20 atoms): 9 s on 60 vCPUs (AMD EPYC).", "r²SCAN+rVV10 relaxation of a slab in our DFT code, 5 runs (48 to 128 atoms): 77 to 494 s each on 16 vCPUs (AMD EPYC, Intel Xeon).", "r²SCAN+rVV10 single point of a slab in our DFT code, 5 runs (48 to 128 atoms): 41 to 639 s each on 16 vCPUs (AMD EPYC, Intel Xeon)."]}